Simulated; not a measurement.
{"material": "Fm-3m Cu(110) on Imma MgB₇(011)", "family": "metals on semiconductors and insulators", "design": {"substrate": "MgB7", "film": "Cu", "fit": 1}, "method": "One abrupt interface between two stoichiometric slabs in vacuum, at 0 K, with the film strained to the substrate. Indices are on the axes of each space group's standard setting. Each crystal was relaxed beforehand in r²SCAN+rVV10 in VASP. The learned potential PET-MAD ranked its faces and endings, and with D3 chose the arrangement, and but for magnetic metals and some other magnets set the film's thinning and inner displacements and each slab's far face, which DFT holds as they are. r²SCAN+rVV10 in our DFT code (PAW, 480 eV, dipole correction) relaxed up to 6 Å on each side of the interface, and the same atoms of each slab alone, for up to three pairs of endings. The values are those of the pair with the highest work of separation less the cost of its two cuts, which is the potential's less what the bare slabs gain in DFT. Band edges are those of the unstrained bulk crystals in HSE06, plus any spin–orbit shift from r²SCAN in VASP, lined up by the atoms' potentials in each slab's middle, and followed to the interface along any field there.", "check_against_measurements": {"summary": "The barriers were compared with published measurements on 249 pairs, whatever face was measured and with a pair's two barriers related by its measured gap, and were 0.45 eV off for electrons and 0.53 for holes (root mean square), with the largest misses on wide gaps. Their differences between two substrates under one metal beat predicting none, though for electrons only narrowly without the gaps of over 5 eV, but those between two metals on one substrate didn't: they were 0.44 eV off against 0.38, though 70% of those measured at 0.2 eV or more had the right sign. The works were compared with those of 62 pairs, mostly from liquid drops on ceramics or glass and then raised by 28% (the median by which the solid metals' calculated surface energies exceed their liquids' measured surface tensions), and were 0.76 J/m² too high on average, most of all on nitrides, SiC and diamond, and their differences were worse than predicting none (1.04 against 0.54 J/m²). The dipole is unchecked. Where two metals' barriers were calculated to differ by 0.65 eV or more, the measured difference was typically a third of that, so a ranking of metals is the calculation's, and may not hold in real contacts. The 25 electron barriers that were calculated at 0.6 eV or less, with 1.5 eV or more for holes, were 0.5 eV too low on average. About a fifth of the library was added after this comparison: most of its magnets, ordered alloys and semimetals, every crystal of over 24 atoms, and those with Pr, Nd or a noble gas. Eleven electron barriers with those metals, seven of them Cr's, were then 0.77 eV off, or 0.43 without Cr on BN, which was 2.2 eV too low. Three more were stopped unfinished.", "properties": {"electron barrier": {"bar": "missed, with an error in a change of substrate of 0.63 eV, against a bar of 0.40 and 1.31 for predicting no change", "least_change_taken_as_resolved": "0.65 eV"}, "hole barrier": {"bar": "missed, with an error in a change of substrate of 0.80 eV, against a bar of 0.40 and 1.71 for predicting no change", "least_change_taken_as_resolved": "0.8 eV"}}, "failed": {"a barrier's change between two metals on one substrate": "an error of 0.44 eV, against a bar of 0.40 and 0.38 for predicting no change", "work of separation": "an error in a change of 1.04 J/m², against a bar of 0.45 and 0.54 for predicting no change"}}, "known_limit": "Against measurements of liquid metals on crystals with a gap, this method's works of separation did worse than predicting no change. They are those of ideal, clean faces, and can be many times the measured ones, above all on diamond, SiC and nitrides. Our DFT code often warns that a k-mesh, which is shifted off Γ, lacks the crystal's symmetry. For 107 bulk crystals with that warning, the HSE06 gaps were within 0.1 eV of VASP's. Its effect on the slabs is untested.", "warnings": ["Only those faces of MgB₇ that have small cells were tried, so it may have one of lower energy.", "Nothing tests how far the two crystals would react in time, or whether this interface could be grown. Other faces, endings or oxygen contents can give very different values."], "caution": "Some of these results are doubtful; see the notes after them.", "substrate": {"formula": "MgB7", "space_group": "Imma", "lattice_lengths_A": [5.954, 10.416, 8.092], "face": "(011)", "cells_in_the_ending": 1, "outer_planes_before_relaxing": "MgB₅, B₄ at 1.1 Å, B at 1.3 Å, B at 2.0 Å", "on_the_relaxed_bare_face": "each element's outermost atom lies at a depth of 0.0 Å for B and 0.2 Å for Mg", "hse06_gap_eV": 2.15, "r2scan_rvv10_gap_without_spin_orbit_coupling_eV": 1.67, "spin_orbit_coupling_included": false, "bare_ionisation_energy_eV": 5.92, "bare_electron_affinity_eV": 3.77}, "film": {"formula": "Cu", "space_group": "Fm-3m", "lattice_lengths_A": [3.569, 3.569, 3.569], "face": "(110)", "cells_in_the_ending": 1, "outer_planes_before_relaxing": "Cu, Cu at 1.3 Å, Cu at 2.5 Å", "note": "The lattice lengths are the unstrained crystal's, and the bare levels the strained film's.", "bare_work_function_eV": 4.58}, "fit": "9 cells of Cu(110) on 2 of MgB₇(011), with [1-11] along [100], in 78.5 Å² and 282 atoms; the film is strained by +0.6% and −3.7% in the plane and +1.5% along its normal", "values": {"electron_barrier_eV": 1.29, "hole_barrier_eV": 0.86, "work_of_separation_J_per_m2": 3.19, "shortest_distance_across_A": 1.97, "interface_dipole_eV": -0.47}, "standard_errors": {}, "definitions": {"electron_barrier_eV": "The substrate's conduction edge less the Fermi level.", "hole_barrier_eV": "The Fermi level less the substrate's valence edge.", "work_of_separation_J_per_m2": "The energy to part the interface into two relaxed slabs, with the film still strained.", "shortest_distance_across_A": "The shortest distance between an atom of the substrate and one of the film.", "interface_dipole_eV": "How far joining raises the film's levels against the substrate's, from where a common vacuum level puts them."}, "search": ["the learned potential PET-MAD, with D3's dispersion, relaxed 32 placings, and has a work of separation of 3.36 J/m² for this one", "MgB₇ ends, before relaxing and in one cell of its face, in MgB₅, B₄ at 1.1 Å, B at 1.3 Å, B at 2.0 Å"], "other_endings": [], "bonding": "shortest distance across 1.97 Å (Cu–B, the film's atom first); contacts within 1.17 times their covalent radii and 0.7 Å of both atoms' shortest: Cu–B 24.2 per nm² at 1.97–2.45 Å, Cu–Mg 5.1 per nm² at 2.52–2.98 Å", "structure": {"cell_A": [[5.954, 0.0, 0.0], [0.0, 13.19, 0.0], [0.0, 0.0, 44.8]], "symbols": "B B Mg B B B B B B B B B B B B Mg Mg B B B B B B B B B B B B Mg B B B B Mg B B B B B B B B B B B B Mg Mg B B B B B B B B B B B B Mg B B B B Mg B B B B B B B B B B B B Mg Mg B B B B B B B B B B B B Mg B B B B Mg B B B B B B B B B B B B Mg Mg B B B B B B B B B B B B Mg B B B B Mg B B B B B B B B B B B B Mg Mg B B B B B B B B B B B B Mg B B B B Mg B B B B B B B B B B B B Mg Mg B B B B B B B B B B B B Mg B B Cu Cu Cu Cu Cu Cu Cu Cu Cu Cu Cu Cu Cu Cu Cu Cu Cu Cu Cu Cu Cu Cu Cu Cu Cu Cu Cu Cu Cu Cu Cu Cu Cu Cu Cu Cu Cu Cu Cu Cu Cu Cu Cu Cu Cu Cu Cu Cu Cu Cu Cu Cu Cu Cu Cu Cu Cu Cu Cu Cu Cu Cu Cu Cu Cu Cu Cu Cu Cu Cu Cu Cu Cu Cu Cu Cu Cu Cu Cu Cu Cu Cu Cu Cu Cu Cu Cu Cu Cu Cu", "substrate_atoms": 192, "positions_from_the_learned_potential_A": [[3.83, 2.18, 7.12], [2.13, 2.18, 7.13], [3.0, 4.42, 7.27], [1.6, 0.4, 7.17], [4.36, 0.41, 7.17], [5.95, 5.99, 7.41], [0.0, 0.29, 7.7], [2.98, 1.0, 8.05], [0.91, 2.99, 8.1], [5.04, 2.99, 8.1], [0.0, 4.53, 8.34], [5.95, 1.72, 8.92], [1.45, 4.09, 9.38], [4.51, 4.1, 9.38], [2.98, 4.87, 9.51], [4.44, 6.51, 9.47], [1.51, 6.5, 9.47], [2.98, 1.47, 9.81], [4.49, 2.37, 9.77], [1.47, 2.37, 9.77], [0.0, 4.81, 10.19], [0.0, 1.98, 10.76], [5.04, 3.52, 11.03], [0.92, 3.52, 11.03], [2.98, 5.56, 11.12], [5.95, 6.39, 11.07], [0.0, 0.64, 11.85], [4.45, 6.16, 11.97], [1.51, 6.16, 11.97], [2.98, 1.88, 12.02], [2.05, 4.41, 12.12], [3.9, 4.41, 12.12], [0.93, 0.48, 13.39], [5.03, 0.48, 13.39], [0.0, 3.01, 13.49], [1.51, 5.32, 13.54], [4.45, 5.32, 13.54], [2.98, 4.25, 13.66], [0.0, 5.15, 14.4], [2.98, 5.94, 14.41], [3.9, 1.35, 14.5], [2.05, 1.35, 14.5], [2.98, 2.88, 14.73], [2.98, 0.07, 15.35], [4.45, 2.5, 15.74], [1.51, 2.5, 15.74], [0.0, 3.37, 15.78], [1.49, 4.93, 15.95], [4.47, 4.93, 15.95], [2.98, 6.49, 16.12], [1.51, 0.77, 16.17], [4.45, 0.77, 16.17], [2.98, 3.19, 16.55], [2.98, 0.38, 17.17], [2.05, 1.92, 17.4], [3.9, 1.92, 17.4], [0.0, 3.92, 17.49], [2.98, 4.71, 17.5], [0.0, 5.6, 18.24], [1.47, 4.53, 18.36], [4.48, 4.53, 18.36], [0.0, 0.25, 18.41], [5.03, 2.78, 18.51], [0.93, 2.78, 18.51], [0.93, 5.45, 19.78], [5.03, 5.45, 19.78], [2.98, 1.38, 19.88], [4.48, 3.69, 19.93], [1.47, 3.69, 19.93], [0.0, 2.62, 20.05], [2.97, 3.48, 20.8], [5.95, 4.31, 20.8], [3.9, 6.33, 20.85], [2.04, 6.33, 20.86], [0.01, 1.27, 21.12], [2.97, 5.05, 21.69], [1.48, 0.89, 22.1], [4.5, 0.88, 22.13], [2.98, 1.77, 22.13], [4.47, 3.32, 22.36], [1.5, 3.35, 22.42], [5.95, 4.91, 22.5], [1.49, 5.76, 22.52], [4.42, 5.75, 22.51], [0.02, 1.56, 22.95], [2.93, 5.35, 23.51], [5.07, 0.31, 23.79], [0.95, 0.3, 23.75], [2.97, 2.28, 23.89], [5.94, 3.08, 24.0], [2.91, 3.94, 24.49], [4.33, 2.96, 24.7], [1.53, 2.85, 24.82], [5.46, 5.32, 24.74], [2.14, 1.06, 24.8], [3.96, 1.15, 24.81], [0.85, 8.77, 7.12], [5.11, 8.77, 7.13], [0.02, 11.01, 7.27], [4.58, 7.0, 7.17], [1.38, 7.01, 7.17], [2.98, 12.58, 7.41], [2.98, 6.88, 7.7], [0.0, 7.6, 8.05], [3.89, 9.58, 8.1], [2.07, 9.58, 8.1], [2.98, 11.12, 8.34], [2.98, 8.31, 8.92], [4.43, 10.69, 9.38], [1.53, 10.69, 9.38], [0.0, 11.46, 9.51], [1.46, 13.1, 9.47], [4.49, 13.1, 9.47], [0.0, 8.07, 9.81], [1.51, 8.96, 9.77], [4.44, 8.96, 9.77], [2.98, 11.4, 10.19], [2.98, 8.57, 10.76], [2.06, 10.12, 11.03], [3.9, 10.12, 11.03], [5.95, 12.15, 11.12], [2.98, 12.98, 11.07], [2.98, 7.23, 11.85], [1.47, 12.76, 11.97], [4.48, 12.76, 11.97], [0.0, 8.47, 12.02], [5.03, 11.0, 12.12], [0.93, 11.0, 12.12], [3.9, 7.08, 13.39], [2.05, 7.08, 13.39], [2.98, 9.61, 13.49], [4.48, 11.92, 13.54], [1.47, 11.92, 13.54], [0.0, 10.85, 13.66], [2.98, 11.74, 14.4], [0.0, 12.53, 14.41], [0.93, 7.94, 14.5], [5.03, 7.94, 14.5], [0.0, 9.47, 14.73], [0.0, 6.67, 15.35], [1.47, 9.09, 15.74], [4.48, 9.09, 15.74], [2.98, 9.96, 15.78], [4.47, 11.52, 15.95], [1.49, 11.52, 15.95], [0.0, 13.08, 16.12], [4.48, 7.36, 16.17], [1.47, 7.36, 16.17], [0.0, 9.78, 16.55], [0.0, 6.98, 17.17], [5.03, 8.51, 17.4], [0.93, 8.51, 17.4], [2.98, 10.51, 17.49], [0.0, 11.3, 17.5], [2.98, 12.2, 18.24], [4.45, 11.13, 18.36], [1.51, 11.13, 18.36], [2.98, 6.84, 18.41], [2.05, 9.37, 18.51], [3.9, 9.37, 18.51], [3.9, 12.04, 19.78], [2.05, 12.04, 19.78], [0.0, 7.98, 19.88], [1.51, 10.29, 19.93], [4.45, 10.29, 19.93], [2.98, 9.22, 20.05], [0.0, 10.09, 20.8], [2.98, 10.9, 20.8], [0.93, 12.93, 20.86], [5.03, 12.92, 20.88], [2.97, 7.86, 21.11], [0.01, 11.65, 21.72], [4.43, 7.48, 22.09], [1.5, 7.48, 22.11], [5.95, 8.37, 22.13], [1.5, 9.92, 22.37], [4.47, 9.93, 22.36], [2.99, 11.51, 22.48], [4.51, 12.35, 22.56], [1.47, 12.35, 22.51], [2.96, 8.15, 22.92], [0.04, 11.96, 23.56], [2.03, 6.86, 23.77], [3.86, 6.91, 23.72], [0.03, 8.88, 23.9], [3.02, 9.63, 23.95], [0.09, 10.53, 24.6], [1.49, 9.4, 24.72], [4.58, 9.57, 24.73], [2.51, 11.82, 24.71], [4.95, 7.79, 24.77], [0.89, 7.68, 24.89], [1.44, 8.07, 37.68], [1.45, 5.87, 36.51], [1.44, 8.07, 35.21], [1.44, 5.88, 33.95], [1.44, 8.08, 32.7], [1.45, 5.88, 31.42], [1.45, 8.07, 30.19], [1.47, 5.91, 28.85], [1.49, 8.13, 27.63], [1.67, 6.05, 26.19], [3.43, 6.6, 37.68], [3.43, 4.41, 36.51], [3.43, 6.61, 35.21], [3.43, 4.41, 33.95], [3.43, 6.61, 32.7], [3.44, 4.41, 31.44], [3.43, 6.61, 30.19], [3.47, 4.43, 28.91], [3.49, 6.6, 27.66], [3.51, 4.34, 26.39], [5.41, 9.54, 37.68], [5.41, 7.34, 36.51], [5.41, 9.54, 35.21], [5.41, 7.34, 33.95], [5.41, 9.54, 32.7], [5.42, 7.34, 31.46], [5.4, 9.54, 30.16], [5.43, 7.35, 28.98], [5.27, 9.49, 27.6], [5.52, 7.24, 26.58], [1.44, 12.47, 37.68], [1.45, 10.27, 36.51], [1.44, 12.47, 35.21], [1.44, 10.27, 33.95], [1.44, 12.47, 32.7], [1.44, 10.27, 31.44], [1.41, 12.45, 30.17], [1.4, 10.26, 28.93], [1.38, 12.47, 27.62], [1.27, 10.32, 26.5], [3.43, 11.0, 37.68], [3.43, 8.8, 36.51], [3.43, 11.01, 35.21], [3.43, 8.81, 33.95], [3.43, 11.01, 32.7], [3.43, 8.81, 31.43], [3.41, 10.99, 30.16], [3.41, 8.8, 28.89], [3.34, 11.0, 27.57], [3.33, 8.71, 26.12], [5.41, 0.74, 37.68], [5.41, 11.73, 36.51], [5.41, 0.75, 35.21], [5.41, 11.74, 33.95], [5.41, 0.75, 32.7], [5.4, 11.73, 31.41], [5.41, 0.73, 30.17], [5.36, 11.69, 28.82], [5.4, 0.69, 27.66], [5.21, 11.65, 26.19], [1.44, 3.67, 37.68], [1.45, 1.48, 36.51], [1.44, 3.68, 35.21], [1.44, 1.48, 33.95], [1.44, 3.68, 32.7], [1.45, 1.48, 31.44], [1.47, 3.7, 30.15], [1.46, 1.48, 28.97], [1.5, 3.77, 27.58], [1.45, 1.54, 26.6], [3.43, 2.21, 37.68], [3.43, 0.01, 36.51], [3.43, 2.21, 35.21], [3.43, 0.01, 33.95], [3.43, 2.21, 32.7], [3.42, 0.01, 31.44], [3.46, 2.22, 30.18], [3.4, 13.18, 28.94], [3.51, 2.25, 27.7], [3.38, 0.13, 26.49], [5.41, 5.14, 37.68], [5.41, 2.94, 36.51], [5.41, 5.14, 35.21], [5.41, 2.95, 33.95], [5.41, 5.14, 32.7], [5.43, 2.95, 31.42], [5.44, 5.14, 30.17], [5.48, 2.94, 28.87], [5.47, 5.1, 27.61], [5.53, 2.88, 26.29]], "relaxed_positions_A": [[3.83, 2.18, 7.12], [2.13, 2.18, 7.13], [3.0, 4.42, 7.27], [1.6, 0.4, 7.17], [4.36, 0.41, 7.17], [5.95, 5.99, 7.41], [0.0, 0.29, 7.7], [2.98, 1.0, 8.05], [0.91, 2.99, 8.1], [5.04, 2.99, 8.1], [0.0, 4.53, 8.34], [5.95, 1.72, 8.92], [1.45, 4.09, 9.38], [4.51, 4.1, 9.38], [2.98, 4.87, 9.51], [4.44, 6.51, 9.47], [1.51, 6.5, 9.47], [2.98, 1.47, 9.81], [4.49, 2.37, 9.77], [1.47, 2.37, 9.77], [0.0, 4.81, 10.19], [0.0, 1.98, 10.76], [5.04, 3.52, 11.03], [0.92, 3.52, 11.03], [2.98, 5.56, 11.12], [5.95, 6.39, 11.07], [0.0, 0.64, 11.85], [4.45, 6.16, 11.97], [1.51, 6.16, 11.97], [2.98, 1.88, 12.02], [2.05, 4.41, 12.12], [3.9, 4.41, 12.12], [0.93, 0.48, 13.39], [5.03, 0.48, 13.39], [0.0, 3.01, 13.49], [1.51, 5.32, 13.54], [4.45, 5.32, 13.54], [2.98, 4.25, 13.66], [0.0, 5.15, 14.4], [2.98, 5.94, 14.41], [3.9, 1.35, 14.5], [2.05, 1.35, 14.5], [2.98, 2.88, 14.73], [2.98, 0.07, 15.35], [4.45, 2.5, 15.74], [1.51, 2.5, 15.74], [0.0, 3.37, 15.78], [1.49, 4.93, 15.95], [4.47, 4.93, 15.95], [2.98, 6.49, 16.12], [1.51, 0.77, 16.17], [4.45, 0.77, 16.17], [2.98, 3.19, 16.55], [2.98, 0.38, 17.17], [2.05, 1.92, 17.4], [3.9, 1.92, 17.4], [0.0, 3.92, 17.49], [2.98, 4.71, 17.5], [0.0, 5.6, 18.24], [1.47, 4.53, 18.36], [4.48, 4.53, 18.36], [0.0, 0.25, 18.41], [5.03, 2.78, 18.51], [0.93, 2.78, 18.51], [0.93, 5.45, 19.78], [5.03, 5.45, 19.78], [2.98, 1.38, 19.88], [4.48, 3.69, 19.93], [1.47, 3.69, 19.93], [0.0, 2.62, 20.05], [2.97, 3.51, 20.81], [5.96, 4.29, 20.79], [3.9, 6.33, 20.86], [2.04, 6.33, 20.87], [0.01, 1.27, 21.13], [2.97, 5.05, 21.7], [1.48, 0.9, 22.12], [4.5, 0.89, 22.15], [2.98, 1.76, 22.18], [4.49, 3.32, 22.38], [1.51, 3.36, 22.46], [5.95, 4.93, 22.46], [1.5, 5.76, 22.52], [4.43, 5.75, 22.5], [0.03, 1.55, 22.97], [2.95, 5.34, 23.51], [5.08, 0.29, 23.8], [0.95, 0.29, 23.76], [2.98, 2.26, 23.96], [5.94, 3.02, 24.06], [2.92, 3.94, 24.54], [4.34, 2.95, 24.75], [1.53, 2.82, 24.88], [5.45, 5.28, 24.71], [2.14, 1.02, 24.84], [3.95, 1.09, 24.85], [0.85, 8.77, 7.12], [5.11, 8.77, 7.13], [0.02, 11.01, 7.27], [4.58, 7.0, 7.17], [1.38, 7.01, 7.17], [2.98, 12.58, 7.41], [2.98, 6.88, 7.7], [0.0, 7.6, 8.05], [3.89, 9.58, 8.1], [2.07, 9.58, 8.1], [2.98, 11.12, 8.34], [2.98, 8.31, 8.92], [4.43, 10.69, 9.38], [1.53, 10.69, 9.38], [0.0, 11.46, 9.51], [1.46, 13.1, 9.47], [4.49, 13.1, 9.47], [0.0, 8.07, 9.81], [1.51, 8.96, 9.77], [4.44, 8.96, 9.77], [2.98, 11.4, 10.19], [2.98, 8.57, 10.76], [2.06, 10.12, 11.03], [3.9, 10.12, 11.03], [5.95, 12.15, 11.12], [2.98, 12.98, 11.07], [2.98, 7.23, 11.85], [1.47, 12.76, 11.97], [4.48, 12.76, 11.97], [0.0, 8.47, 12.02], [5.03, 11.0, 12.12], [0.93, 11.0, 12.12], [3.9, 7.08, 13.39], [2.05, 7.08, 13.39], [2.98, 9.61, 13.49], [4.48, 11.92, 13.54], [1.47, 11.92, 13.54], [0.0, 10.85, 13.66], [2.98, 11.74, 14.4], [0.0, 12.53, 14.41], [0.93, 7.94, 14.5], [5.03, 7.94, 14.5], [0.0, 9.47, 14.73], [0.0, 6.67, 15.35], [1.47, 9.09, 15.74], [4.48, 9.09, 15.74], [2.98, 9.96, 15.78], [4.47, 11.52, 15.95], [1.49, 11.52, 15.95], [0.0, 13.08, 16.12], [4.48, 7.36, 16.17], [1.47, 7.36, 16.17], [0.0, 9.78, 16.55], [0.0, 6.98, 17.17], [5.03, 8.51, 17.4], [0.93, 8.51, 17.4], [2.98, 10.51, 17.49], [0.0, 11.3, 17.5], [2.98, 12.2, 18.24], [4.45, 11.13, 18.36], [1.51, 11.13, 18.36], [2.98, 6.84, 18.41], [2.05, 9.37, 18.51], [3.9, 9.37, 18.51], [3.9, 12.04, 19.78], [2.05, 12.04, 19.78], [0.0, 7.98, 19.88], [1.51, 10.29, 19.93], [4.45, 10.29, 19.93], [2.98, 9.22, 20.05], [0.0, 10.11, 20.81], [2.98, 10.89, 20.79], [0.93, 12.93, 20.87], [5.03, 12.92, 20.89], [2.97, 7.86, 21.11], [0.01, 11.65, 21.73], [4.44, 7.48, 22.1], [1.5, 7.48, 22.13], [5.96, 8.35, 22.18], [1.51, 9.92, 22.4], [4.48, 9.94, 22.4], [3.0, 11.55, 22.43], [4.52, 12.35, 22.56], [1.47, 12.36, 22.51], [2.98, 8.13, 22.93], [0.04, 11.94, 23.57], [2.05, 6.85, 23.78], [3.87, 6.89, 23.73], [0.05, 8.85, 23.96], [3.04, 9.55, 24.02], [0.11, 10.53, 24.65], [1.5, 9.4, 24.79], [4.6, 9.56, 24.79], [2.51, 11.77, 24.69], [4.97, 7.74, 24.79], [0.91, 7.63, 24.94], [1.43, 8.04, 37.78], [1.43, 5.85, 36.61], [1.43, 8.05, 35.31], [1.43, 5.85, 34.05], [1.43, 8.05, 32.8], [1.43, 5.85, 31.51], [1.42, 8.04, 30.26], [1.45, 5.88, 28.92], [1.46, 8.1, 27.68], [1.64, 6.01, 26.26], [3.41, 6.58, 37.78], [3.41, 4.38, 36.61], [3.41, 6.58, 35.31], [3.41, 4.39, 34.05], [3.41, 6.58, 32.8], [3.42, 4.39, 31.52], [3.41, 6.58, 30.27], [3.45, 4.4, 28.98], [3.46, 6.58, 27.73], [3.51, 4.33, 26.45], [5.4, 9.51, 37.78], [5.4, 7.31, 36.61], [5.4, 9.51, 35.31], [5.4, 7.32, 34.05], [5.4, 9.52, 32.8], [5.39, 7.32, 31.54], [5.37, 9.51, 30.24], [5.41, 7.32, 29.04], [5.24, 9.46, 27.67], [5.47, 7.22, 26.63], [1.43, 12.44, 37.78], [1.43, 10.24, 36.61], [1.43, 12.45, 35.31], [1.43, 10.25, 34.05], [1.43, 12.45, 32.8], [1.42, 10.25, 31.53], [1.4, 12.43, 30.25], [1.37, 10.23, 29.0], [1.36, 12.45, 27.71], [1.26, 10.32, 26.58], [3.41, 10.98, 37.78], [3.41, 8.78, 36.61], [3.41, 10.98, 35.31], [3.41, 8.78, 34.05], [3.41, 10.98, 32.8], [3.41, 8.78, 31.52], [3.38, 10.97, 30.25], [3.38, 8.77, 28.98], [3.31, 10.98, 27.68], [3.29, 8.71, 26.15], [5.4, 0.72, 37.78], [5.4, 11.71, 36.61], [5.4, 0.72, 35.31], [5.4, 11.71, 34.05], [5.4, 0.72, 32.8], [5.38, 11.71, 31.5], [5.39, 0.71, 30.24], [5.34, 11.67, 28.91], [5.37, 0.66, 27.71], [5.19, 11.58, 26.29], [1.43, 3.65, 37.78], [1.43, 1.45, 36.61], [1.43, 3.65, 35.31], [1.43, 1.45, 34.05], [1.43, 3.65, 32.8], [1.43, 1.46, 31.52], [1.46, 3.68, 30.22], [1.45, 1.47, 29.03], [1.5, 3.74, 27.62], [1.43, 1.5, 26.66], [3.41, 2.18, 37.78], [3.41, -0.02, 36.61], [3.41, 2.19, 35.31], [3.41, -0.01, 34.05], [3.41, 2.19, 32.8], [3.4, -0.01, 31.51], [3.44, 2.2, 30.25], [3.38, 13.16, 29.01], [3.5, 2.21, 27.75], [3.35, 0.07, 26.54], [5.4, 5.11, 37.78], [5.4, 2.92, 36.61], [5.4, 5.12, 35.31], [5.4, 2.92, 34.05], [5.4, 5.12, 32.8], [5.42, 2.92, 31.5], [5.42, 5.12, 30.25], [5.47, 2.92, 28.93], [5.46, 5.08, 27.68], [5.51, 2.85, 26.34]], "largest_force_eV_per_A": 0.019}, "notes_on_the_results": {"warnings": ["Alone, the slab of MgB₇ has states deep in its gap, as a face that isn't fully reconstructed does. Its bare levels, the dipole and the work may therefore be far from a real surface's, and so may the line-up where the crystals hardly bond."]}, "run_times": ["structure search with the learned potential PET-MAD and D3 (282 atoms): 647 s on 16 vCPUs (AMD EPYC).", "r²SCAN+rVV10 potentials and edges of a bulk crystal in our DFT code (32 atoms): 11 s on 16 vCPUs (Intel Xeon).", "HSE06 band edges of a bulk crystal in our DFT code (32 atoms): 22 s on 16 vCPUs (Intel Xeon).", "r²SCAN+rVV10 relaxation of a slab in our DFT code, 3 runs (90 to 282 atoms): 209 to 1,315 s each on 16 vCPUs (AMD EPYC, Intel Xeon).", "r²SCAN+rVV10 single point of a slab in our DFT code (282 atoms): 696 s on 60 vCPUs (Intel Xeon).", "r²SCAN+rVV10 single point of a slab in our DFT code, 2 runs (90 to 192 atoms): 222 to 373 s each on 16 vCPUs (Intel Xeon)."]}